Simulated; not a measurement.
{"material": "Pbcn BiVO₄(001) on P6₃/m Ba₄Ta₂O₉(0001)", "family": "junctions of semiconductors and insulators", "design": {"substrate": "Ba4Ta2O9", "film": "BiVO4 Pbcn", "fit": 1}, "method": "One abrupt interface between two stoichiometric slabs in vacuum, at 0 K, with the film strained to the substrate. Indices are on the axes of each space group's standard setting. Each crystal was relaxed beforehand in r²SCAN+rVV10 in VASP. The learned potential PET-MAD ranked its faces and endings, and with D3 chose the arrangement, and but for magnetic metals and some other magnets set the film's thinning and inner displacements and each slab's far face, which DFT holds as they are. r²SCAN+rVV10 in our DFT code (PAW, 480 eV, dipole correction) relaxed up to 6 Å on each side of the interface, and the same atoms of each slab alone, for up to three pairs of endings. The values are those of the pair with the highest work of separation less the cost of its two cuts, which is the potential's less what the bare slabs gain in DFT. Band edges are those of the unstrained bulk crystals in HSE06, plus any spin–orbit shift from r²SCAN in VASP, lined up by the atoms' potentials in each slab's middle, and followed to the interface along any field there.", "check_against_measurements": {"summary": "The valence offsets were compared with published measurements on 103 pairs, whatever face was measured, and the conduction offsets on 40, many of them derived from measured gaps. They were 0.91 and 0.93 eV off (root mean square). Half of the valence offsets were within 0.38 eV, but 19 missed by over 1 eV, and the worst by 3.9 eV. Sorted afterwards, those with a face that is said to be made neutral by a partly filled plane, or with a warning of a field, did no better than predicting no change, and those with a gap of over 6 eV were about 1.2 eV off. The work and the dipole are unchecked. About a fifth of the library was added after this comparison: most of its magnets, ordered alloys and semimetals, every crystal of over 24 atoms, and those with Pr, Nd or a noble gas.", "properties": {"valence offset": {"bar": "missed, with a mean error in a change of 0.92 eV, against a bar of 0.35 and 1.76 for predicting no change", "least_change_taken_as_resolved": "0.95 eV"}, "conduction offset": {"bar": "missed, with a mean error in a change of 0.70 eV, against a bar of 0.35 and 1.42 for predicting no change", "least_change_taken_as_resolved": "0.95 eV"}}}, "warnings": ["Only those faces of Ba₄Ta₂O₉ that have small cells were tried, so it may have one of lower energy.", "Nothing tests how far the two crystals would react in time, or whether this interface could be grown. Other faces, endings or oxygen contents can give very different values."], "caution": "Some of these results are doubtful; see the notes after them.", "substrate": {"formula": "Ba4Ta2O9", "space_group": "P6_3/m", "lattice_lengths_A": [6.069, 6.069, 16.417], "face": "(0001)", "cells_in_the_ending": 2, "outer_planes_before_relaxing": "Ba, O₆ at 1.8 Å, Ba₂ at 2.2 Å, Ta₂ at 2.6 Å", "on_the_relaxed_bare_face": "each element's outermost atom lies at a depth of 0.0 Å for Ba, 1.3 Å for O and 2.3 Å for Ta", "hse06_gap_eV": 5.6, "r2scan_rvv10_gap_without_spin_orbit_coupling_eV": 4.56, "spin_orbit_coupling_included": true, "bare_ionisation_energy_eV": 4.29, "bare_electron_affinity_eV": -1.31}, "film": {"formula": "BiVO4", "space_group": "Pbcn", "lattice_lengths_A": [5.014, 11.925, 5.257], "face": "(001)", "cells_in_the_ending": 1, "outer_planes_before_relaxing": "O₄, Bi₂V₂ at 1.1 Å, O₄ at 2.1 Å, O₄ at 2.7 Å", "on_the_relaxed_bare_face": "each element's outermost atom lies at a depth of 0.0 Å for O, 1.1 Å for V and 1.3 Å for Bi", "note": "The lattice lengths are the unstrained crystal's, and the bare levels the strained film's.", "hse06_gap_eV": 3.55, "r2scan_rvv10_gap_without_spin_orbit_coupling_eV": 2.7, "spin_orbit_coupling_included": true, "bare_ionisation_energy_eV": 8.09, "bare_electron_affinity_eV": 4.54}, "fit": "2 cells of BiVO₄(001) on 4 of Ba₄Ta₂O₉(0001), with [100] along [1-100], in 127.6 Å² and 348 atoms; the film is strained by +4.8% and +1.8% in the plane and −2.6% along its normal", "values": {"valence_offset_eV": -2.5, "conduction_offset_eV": -4.55, "work_of_separation_J_per_m2": 0.26, "shortest_distance_across_A": 2.8, "interface_dipole_eV": 1.3, "alignment": "staggered (type II), with the lower conduction edge in BiVO₄ and the higher valence edge in Ba₄Ta₂O₉"}, "standard_errors": {}, "definitions": {"valence_offset_eV": "The film's valence edge less the substrate's.", "conduction_offset_eV": "The film's conduction edge less the substrate's.", "work_of_separation_J_per_m2": "The energy to part the interface into two relaxed slabs, with the film still strained.", "shortest_distance_across_A": "The shortest distance between an atom of the substrate and one of the film.", "interface_dipole_eV": "How far joining raises the film's levels against the substrate's, from where a common vacuum level puts them."}, "search": ["the learned potential PET-MAD, with D3's dispersion, relaxed 32 placings, and has a work of separation of 0.57 J/m² for this one", "Ba₄Ta₂O₉(0001) is made neutral by a partly filled outer plane, and ends, before relaxing and in 2 cells of its face, in Ba, O₆ at 1.8 Å, Ba₂ at 2.2 Å, Ta₂ at 2.6 Å", "BiVO₄ ends, before relaxing and in one cell of its face, in O₄, Bi₂V₂ at 1.1 Å, O₄ at 2.1 Å, O₄ at 2.7 Å"], "other_endings": [], "bonding": "shortest distance across 2.80 Å (O–Ba, the film's atom first); contacts within 1.17 times their covalent radii and 0.7 Å of both atoms' shortest: O–Ba 3.9 per nm² at 2.80–3.26 Å, V–Ba 0.8 per nm² at 3.54 Å", "structure": {"cell_A": [[0.0, 10.513, 0.0], [-12.139, 0.0, 0.0], [0.0, 0.0, 57.6]], "symbols": "Ba O O O O O O Ba Ba Ta Ta Ba O O O Ba O O O Ta Ta Ba Ba O O O O O O Ba Ba O O O O O O Ba Ba Ta Ta Ba O O O Ba O O O Ta Ta Ba Ba O O O O O O Ba Ba O O O O O O Ba Ba Ta Ta Ba O O O Ba O O O Ta Ta Ba Ba O O O O O O Ba Ba O O O O O O Ba Ba Ta Ta Ba O O O Ba O O O Ta Ta Ba Ba O O O O O O Ba Ba O O O O O O Ba Ba Ta Ta Ba O O O Ba O O O Ta Ta Ba Ba O O O O O O Ba Ba O O O O O O Ba Ba Ta Ta Ba O O O Ba O O O Ta Ta Ba Ba O O O O O O Ba O O O O Bi Bi V V O O O O O O O O Bi Bi V V O O O O O O O O Bi Bi V V O O O O O O O O Bi Bi V V O O O O O O O O Bi Bi V V O O O O O O O O Bi Bi V V O O O O O O O O Bi Bi V V O O O O O O O O Bi Bi V V O O O O O O O O Bi Bi V V O O O O O O O O Bi Bi V V O O O O O O O O Bi Bi V V O O O O O O O O Bi Bi V V O O O O O O O O Bi Bi V V O O O O O O O O Bi Bi V V O O O O", "substrate_atoms": 180, "positions_from_the_learned_potential_A": [[-6.03, 10.47, 6.85], [-1.27, 9.13, 8.33], [-4.06, 10.03, 8.17], [-3.46, 7.18, 8.37], [-4.52, 4.03, 8.39], [-1.31, 4.54, 8.42], [-0.36, 1.76, 8.34], [-3.04, 1.91, 8.81], [-6.03, 6.81, 8.68], [-2.98, 8.76, 9.17], [-6.09, 3.47, 9.2], [-6.07, 0.0, 10.77], [-4.47, 8.31, 10.64], [-2.72, 10.29, 10.67], [-1.85, 7.77, 10.67], [-3.03, 5.26, 10.51], [-1.46, 2.93, 10.72], [-5.81, 5.0, 10.67], [-4.89, 2.47, 10.7], [-3.03, 8.76, 12.17], [-6.07, 3.5, 12.17], [-3.03, 1.75, 12.61], [-6.07, 7.01, 12.61], [-3.45, 7.12, 13.01], [-1.4, 9.22, 13.01], [-4.25, 9.94, 13.01], [-0.42, 1.86, 13.01], [-4.44, 3.97, 13.01], [-1.21, 4.69, 13.01], [-6.07, 0.0, 14.78], [-3.03, 5.26, 14.78], [-2.62, 3.39, 16.56], [-4.66, 1.29, 16.56], [-1.82, 0.57, 16.56], [-5.65, 8.65, 16.56], [-1.63, 6.55, 16.56], [-4.85, 5.83, 16.56], [-3.03, 8.76, 16.95], [-6.07, 3.5, 16.95], [-3.03, 1.75, 17.4], [-6.07, 7.01, 17.4], [-6.07, 0.0, 18.89], [-1.58, 2.26, 18.89], [-3.32, 0.23, 18.89], [-4.2, 2.76, 18.89], [-3.03, 5.26, 18.89], [-4.61, 7.52, 18.89], [-0.29, 5.49, 18.89], [-1.17, 8.02, 18.89], [-3.03, 1.75, 20.37], [-6.07, 7.01, 20.37], [-3.03, 8.76, 20.82], [-6.07, 3.5, 20.82], [-4.66, 1.29, 21.22], [-1.82, 0.57, 21.22], [-2.62, 3.39, 21.22], [-1.63, 6.55, 21.22], [-4.85, 5.83, 21.22], [-5.65, 8.65, 21.22], [-6.07, 0.0, 22.99], [-3.03, 5.26, 22.99], [-1.4, 9.22, 24.77], [-4.25, 9.94, 24.77], [-3.45, 7.12, 24.77], [-4.44, 3.97, 24.77], [-1.21, 4.69, 24.77], [-0.42, 1.86, 24.77], [-3.03, 1.75, 25.16], [-6.07, 7.01, 25.16], [-3.04, 8.77, 25.63], [-6.07, 3.5, 25.65], [-6.09, 0.03, 27.31], [-4.51, 8.22, 27.04], [-2.76, 10.27, 27.08], [-1.87, 7.73, 27.07], [-3.03, 5.25, 27.07], [-1.44, 3.03, 27.13], [-5.75, 5.05, 27.08], [-4.88, 2.51, 27.09], [-3.07, 8.75, 28.59], [-6.01, 3.52, 28.63], [-3.0, 1.59, 29.16], [-6.09, 7.17, 29.0], [-3.47, 7.06, 29.39], [-1.49, 9.26, 29.4], [-4.35, 9.87, 29.32], [-0.42, 1.92, 29.45], [-4.3, 3.9, 29.41], [-1.03, 4.79, 29.53], [-2.96, 5.28, 30.99], [-12.1, 10.47, 6.85], [-7.34, 9.13, 8.33], [-10.13, 10.03, 8.17], [-9.53, 7.18, 8.37], [-10.59, 4.03, 8.39], [-7.38, 4.54, 8.42], [-6.43, 1.76, 8.34], [-9.11, 1.91, 8.81], [-12.1, 6.81, 8.68], [-9.05, 8.76, 9.17], [-0.02, 3.47, 9.2], [-0.0, 0.0, 10.77], [-10.54, 8.31, 10.64], [-8.79, 10.29, 10.67], [-7.92, 7.77, 10.67], [-9.1, 5.26, 10.51], [-7.53, 2.93, 10.72], [-11.88, 5.0, 10.67], [-10.96, 2.47, 10.7], [-9.1, 8.76, 12.17], [-0.0, 3.5, 12.17], [-9.1, 1.75, 12.61], [-0.0, 7.01, 12.61], [-9.52, 7.12, 13.01], [-7.47, 9.22, 13.01], [-10.32, 9.94, 13.01], [-6.48, 1.86, 13.01], [-10.51, 3.97, 13.01], [-7.28, 4.69, 13.01], [0.0, 0.0, 14.78], [-9.1, 5.26, 14.78], [-8.69, 3.39, 16.56], [-10.73, 1.29, 16.56], [-7.89, 0.57, 16.56], [-11.72, 8.65, 16.56], [-7.7, 6.55, 16.56], [-10.92, 5.83, 16.56], [-9.1, 8.76, 16.95], [-0.0, 3.5, 16.95], [-9.1, 1.75, 17.4], [-0.0, 7.01, 17.4], [0.0, 0.0, 18.89], [-7.64, 2.26, 18.89], [-9.39, 0.23, 18.89], [-10.27, 2.76, 18.89], [-9.1, 5.26, 18.89], [-10.68, 7.52, 18.89], [-6.36, 5.49, 18.89], [-7.24, 8.02, 18.89], [-9.1, 1.75, 20.37], [-0.0, 7.01, 20.37], [-9.1, 8.76, 20.82], [-0.0, 3.5, 20.82], [-10.73, 1.29, 21.22], [-7.89, 0.57, 21.22], [-8.69, 3.39, 21.22], [-7.7, 6.55, 21.22], [-10.92, 5.83, 21.22], [-11.72, 8.65, 21.22], [0.0, 0.0, 22.99], [-9.1, 5.26, 22.99], [-7.47, 9.22, 24.77], [-10.32, 9.94, 24.77], [-9.52, 7.12, 24.77], [-10.51, 3.97, 24.77], [-7.28, 4.69, 24.77], [-6.48, 1.86, 24.77], [-9.1, 1.75, 25.16], [-0.0, 7.01, 25.16], [-9.1, 8.77, 25.63], [-12.14, 3.5, 25.65], [-12.12, 0.02, 27.32], [-10.58, 8.19, 27.05], [-8.85, 10.24, 27.09], [-7.93, 7.73, 27.07], [-9.1, 5.23, 27.11], [-7.48, 3.05, 27.12], [-11.82, 5.04, 27.08], [-10.98, 2.5, 27.08], [-9.13, 8.7, 28.6], [-12.07, 3.5, 28.63], [-9.05, 1.49, 29.45], [-12.13, 7.17, 28.99], [-9.46, 6.99, 29.4], [-7.57, 9.29, 29.39], [-10.43, 9.79, 29.36], [-6.48, 1.92, 29.42], [-10.37, 3.85, 29.38], [-7.11, 4.79, 29.54], [-9.05, 5.11, 31.06], [-9.74, 6.29, 50.74], [-3.69, 4.49, 50.75], [-1.38, 3.01, 50.43], [-7.42, 2.48, 50.41], [-0.08, 6.82, 49.51], [-6.13, 3.95, 49.5], [-8.62, 6.72, 49.66], [-2.57, 4.04, 49.67], [-7.83, 5.21, 48.97], [-1.76, 5.54, 48.96], [-3.46, 3.22, 48.44], [-9.5, 2.29, 48.42], [-11.11, 4.78, 48.09], [-5.04, 5.99, 48.09], [-6.8, 2.89, 47.75], [-0.75, 2.64, 47.77], [-2.79, 6.76, 47.05], [-8.85, 3.98, 47.06], [-6.01, 6.72, 46.95], [-12.09, 4.05, 46.95], [-0.86, 5.33, 46.17], [-6.92, 5.44, 46.17], [-4.93, 2.14, 45.86], [-11.01, 3.36, 45.86], [-9.72, 6.0, 45.53], [-3.65, 4.77, 45.56], [-1.74, 2.73, 45.3], [-7.83, 2.78, 45.3], [-12.08, 6.72, 44.46], [-6.01, 4.09, 44.46], [-8.68, 6.7, 44.46], [-2.6, 4.07, 44.47], [-7.82, 5.36, 43.62], [-1.76, 5.4, 43.61], [-3.62, 3.39, 43.33], [-9.7, 2.19, 43.35], [-11.16, 4.76, 43.03], [-5.08, 5.97, 43.01], [-6.97, 2.79, 42.74], [-0.88, 2.75, 42.74], [-2.71, 6.68, 41.89], [-8.78, 4.06, 41.91], [-6.11, 6.71, 41.9], [-0.04, 4.08, 41.89], [-0.9, 5.42, 41.05], [-6.95, 5.37, 41.06], [-5.1, 2.13, 40.76], [-11.15, 3.33, 40.78], [-9.69, 6.02, 40.47], [-3.63, 4.82, 40.46], [-1.74, 2.73, 40.18], [-7.83, 2.78, 40.18], [-12.08, 6.72, 39.34], [-6.01, 4.09, 39.34], [-8.68, 6.7, 39.33], [-2.6, 4.07, 39.34], [-7.86, 5.35, 38.46], [-1.76, 5.42, 38.47], [-3.65, 3.37, 38.26], [-9.72, 2.14, 38.22], [-10.98, 4.74, 37.9], [-4.98, 6.06, 37.97], [-7.0, 2.64, 37.64], [-0.86, 2.81, 37.6], [-2.81, 6.69, 36.86], [-8.91, 4.08, 36.8], [-6.06, 6.66, 36.82], [-12.1, 4.09, 36.81], [-0.75, 5.53, 36.05], [-6.77, 5.19, 36.07], [-5.15, 2.23, 35.66], [-11.14, 3.38, 35.65], [-9.46, 5.91, 35.51], [-3.51, 4.9, 35.48], [-1.81, 2.64, 34.89], [-7.87, 2.85, 34.77], [-0.1, 6.69, 34.39], [-6.09, 4.04, 34.4], [-8.65, 6.64, 34.19], [-2.61, 4.12, 34.26], [-7.53, 5.58, 33.42], [-1.52, 5.19, 33.43], [-3.74, 3.69, 33.12], [-9.2, 2.33, 32.36], [-9.74, 1.03, 50.74], [-3.69, 9.75, 50.75], [-1.38, 8.27, 50.43], [-7.42, 7.74, 50.41], [-0.08, 1.56, 49.51], [-6.13, 9.2, 49.5], [-8.62, 1.47, 49.66], [-2.57, 9.29, 49.67], [-7.83, 10.47, 48.97], [-1.76, 0.28, 48.96], [-3.46, 8.47, 48.44], [-9.5, 7.55, 48.42], [-11.11, 10.03, 48.09], [-5.04, 0.74, 48.09], [-6.8, 8.14, 47.75], [-0.75, 7.89, 47.77], [-2.79, 1.51, 47.05], [-8.85, 9.24, 47.06], [-6.01, 1.46, 46.95], [-12.09, 9.31, 46.95], [-0.86, 0.07, 46.17], [-6.92, 0.19, 46.17], [-4.93, 7.39, 45.86], [-11.01, 8.62, 45.86], [-9.72, 0.74, 45.53], [-3.65, 10.03, 45.56], [-1.74, 7.98, 45.3], [-7.83, 8.03, 45.3], [-12.08, 1.47, 44.46], [-6.01, 9.34, 44.46], [-8.68, 1.44, 44.46], [-2.6, 9.33, 44.47], [-7.82, 0.1, 43.62], [-1.76, 0.14, 43.61], [-3.62, 8.65, 43.33], [-9.7, 7.45, 43.35], [-11.16, 10.02, 43.03], [-5.08, 0.71, 43.01], [-6.97, 8.05, 42.74], [-0.88, 8.0, 42.74], [-2.71, 1.42, 41.89], [-8.78, 9.32, 41.91], [-6.11, 1.45, 41.9], [-0.04, 9.33, 41.89], [-0.9, 0.16, 41.05], [-6.95, 0.12, 41.06], [-5.1, 7.39, 40.76], [-11.15, 8.59, 40.78], [-9.69, 0.76, 40.47], [-3.63, 10.08, 40.46], [-1.74, 7.98, 40.18], [-7.83, 8.03, 40.18], [-12.08, 1.47, 39.34], [-6.01, 9.34, 39.34], [-8.68, 1.44, 39.33], [-2.6, 9.33, 39.34], [-7.88, 0.01, 38.49], [-1.74, 0.12, 38.42], [-3.65, 8.6, 38.25], [-9.69, 7.49, 38.22], [-11.01, 10.0, 37.84], [-5.02, 0.69, 37.85], [-7.03, 7.97, 37.56], [-0.89, 8.08, 37.6], [-2.73, 1.38, 36.72], [-8.82, 9.2, 36.9], [-6.11, 1.41, 36.8], [-0.0, 9.36, 36.79], [-0.71, 0.31, 35.93], [-6.95, 0.06, 35.95], [-5.09, 7.39, 35.7], [-11.21, 8.55, 35.65], [-9.93, 0.83, 34.52], [-3.47, 10.26, 35.26], [-1.81, 7.9, 34.88], [-7.86, 8.17, 34.74], [-0.08, 1.31, 34.13], [-6.22, 9.51, 34.23], [-8.64, 1.58, 33.7], [-2.6, 9.35, 34.07], [-7.42, 0.42, 33.2], [-1.38, 10.3, 33.29], [-3.72, 8.81, 33.02], [-9.83, 6.92, 33.07]], "relaxed_positions_A": [[-6.03, 10.47, 6.85], [-1.27, 9.13, 8.33], [-4.06, 10.03, 8.17], [-3.46, 7.18, 8.37], [-4.52, 4.03, 8.39], [-1.31, 4.54, 8.42], [-0.36, 1.76, 8.34], [-3.04, 1.91, 8.81], [-6.03, 6.81, 8.68], [-2.98, 8.76, 9.17], [-6.09, 3.47, 9.2], [-6.07, 0.0, 10.77], [-4.47, 8.31, 10.64], [-2.72, 10.29, 10.67], [-1.85, 7.77, 10.67], [-3.03, 5.26, 10.51], [-1.46, 2.93, 10.72], [-5.81, 5.0, 10.67], [-4.89, 2.47, 10.7], [-3.03, 8.76, 12.17], [-6.07, 3.5, 12.17], [-3.03, 1.75, 12.61], [-6.07, 7.01, 12.61], [-3.45, 7.12, 13.01], [-1.4, 9.22, 13.01], [-4.25, 9.94, 13.01], [-0.42, 1.86, 13.01], [-4.44, 3.97, 13.01], [-1.21, 4.69, 13.01], [-6.07, 0.0, 14.78], [-3.03, 5.26, 14.78], [-2.62, 3.39, 16.56], [-4.66, 1.29, 16.56], [-1.82, 0.57, 16.56], [-5.65, 8.65, 16.56], [-1.63, 6.55, 16.56], [-4.85, 5.83, 16.56], [-3.03, 8.76, 16.95], [-6.07, 3.5, 16.95], [-3.03, 1.75, 17.4], [-6.07, 7.01, 17.4], [-6.07, 0.0, 18.89], [-1.58, 2.26, 18.89], [-3.32, 0.23, 18.89], [-4.2, 2.76, 18.89], [-3.03, 5.26, 18.89], [-4.61, 7.52, 18.89], [-0.29, 5.49, 18.89], [-1.17, 8.02, 18.89], [-3.03, 1.75, 20.37], [-6.07, 7.01, 20.37], [-3.03, 8.76, 20.82], [-6.07, 3.5, 20.82], [-4.66, 1.29, 21.22], [-1.82, 0.57, 21.22], [-2.62, 3.39, 21.22], [-1.63, 6.55, 21.22], [-4.85, 5.83, 21.22], [-5.65, 8.65, 21.22], [-6.07, 0.0, 22.99], [-3.03, 5.26, 22.99], [-1.4, 9.22, 24.77], [-4.25, 9.94, 24.77], [-3.45, 7.12, 24.77], [-4.44, 3.97, 24.77], [-1.21, 4.69, 24.77], [-0.42, 1.86, 24.77], [-3.03, 1.75, 25.16], [-6.07, 7.01, 25.16], [-3.03, 8.76, 25.59], [-6.07, 3.5, 25.62], [-6.07, 0.02, 27.26], [-4.51, 8.22, 27.04], [-2.76, 10.26, 27.09], [-1.87, 7.74, 27.07], [-3.04, 5.25, 27.02], [-1.44, 3.04, 27.14], [-5.76, 5.03, 27.1], [-4.89, 2.5, 27.1], [-3.06, 8.75, 28.57], [-6.01, 3.5, 28.62], [-3.01, 1.57, 29.12], [-6.08, 7.15, 28.97], [-3.44, 7.04, 29.37], [-1.49, 9.27, 29.4], [-4.36, 9.84, 29.33], [-0.42, 1.91, 29.45], [-4.3, 3.89, 29.41], [-1.0, 4.79, 29.57], [-2.97, 5.27, 30.94], [-12.1, 10.47, 6.85], [-7.34, 9.13, 8.33], [-10.13, 10.03, 8.17], [-9.53, 7.18, 8.37], [-10.59, 4.03, 8.39], [-7.38, 4.54, 8.42], [-6.43, 1.76, 8.34], [-9.11, 1.91, 8.81], [-12.1, 6.81, 8.68], [-9.05, 8.76, 9.17], [-0.02, 3.47, 9.2], [-0.0, 0.0, 10.77], [-10.54, 8.31, 10.64], [-8.79, 10.29, 10.67], [-7.92, 7.77, 10.67], [-9.1, 5.26, 10.51], [-7.53, 2.93, 10.72], [-11.88, 5.0, 10.67], [-10.96, 2.47, 10.7], [-9.1, 8.76, 12.17], [0.0, 3.5, 12.17], [-9.1, 1.75, 12.61], [0.0, 7.01, 12.61], [-9.52, 7.12, 13.01], [-7.47, 9.22, 13.01], [-10.32, 9.94, 13.01], [-6.48, 1.86, 13.01], [-10.51, 3.97, 13.01], [-7.28, 4.69, 13.01], [0.0, 0.0, 14.78], [-9.1, 5.26, 14.78], [-8.69, 3.39, 16.56], [-10.73, 1.29, 16.56], [-7.89, 0.57, 16.56], [-11.72, 8.65, 16.56], [-7.7, 6.55, 16.56], [-10.92, 5.83, 16.56], [-9.1, 8.76, 16.95], [0.0, 3.5, 16.95], [-9.1, 1.75, 17.4], [0.0, 7.01, 17.4], [0.0, 0.0, 18.89], [-7.64, 2.26, 18.89], [-9.39, 0.23, 18.89], [-10.27, 2.76, 18.89], [-9.1, 5.26, 18.89], [-10.68, 7.52, 18.89], [-6.36, 5.49, 18.89], [-7.24, 8.02, 18.89], [-9.1, 1.75, 20.37], [0.0, 7.01, 20.37], [-9.1, 8.76, 20.82], [0.0, 3.5, 20.82], [-10.73, 1.29, 21.22], [-7.89, 0.57, 21.22], [-8.69, 3.39, 21.22], [-7.7, 6.55, 21.22], [-10.92, 5.83, 21.22], [-11.72, 8.65, 21.22], [0.0, 0.0, 22.99], [-9.1, 5.26, 22.99], [-7.47, 9.22, 24.77], [-10.32, 9.94, 24.77], [-9.52, 7.12, 24.77], [-10.51, 3.97, 24.77], [-7.28, 4.69, 24.77], [-6.48, 1.86, 24.77], [-9.1, 1.75, 25.16], [0.0, 7.01, 25.16], [-9.1, 8.76, 25.6], [-12.14, 3.5, 25.62], [-12.13, 0.01, 27.25], [-10.57, 8.19, 27.05], [-8.85, 10.24, 27.11], [-7.93, 7.74, 27.08], [-9.11, 5.24, 27.04], [-7.49, 3.05, 27.14], [-11.83, 5.03, 27.1], [-10.98, 2.48, 27.09], [-9.12, 8.69, 28.6], [-12.09, 3.49, 28.61], [-9.07, 1.51, 29.22], [-12.13, 7.18, 28.97], [-9.46, 6.98, 29.4], [-7.57, 9.27, 29.44], [-10.44, 9.76, 29.35], [-6.48, 1.91, 29.42], [-10.36, 3.84, 29.36], [-7.08, 4.77, 29.59], [-9.08, 5.1, 30.99], [-9.73, 6.3, 50.68], [-3.68, 4.5, 50.68], [-1.37, 3.03, 50.36], [-7.41, 2.49, 50.35], [-0.07, 6.83, 49.44], [-6.12, 3.96, 49.43], [-8.61, 6.73, 49.6], [-2.56, 4.05, 49.6], [-7.82, 5.23, 48.91], [-1.75, 5.55, 48.9], [-3.45, 3.23, 48.37], [-9.49, 2.3, 48.35], [-11.1, 4.79, 48.02], [-5.03, 6.0, 48.02], [-6.79, 2.9, 47.68], [-0.74, 2.65, 47.7], [-2.78, 6.77, 46.98], [-8.84, 4.0, 47.0], [-6.0, 6.73, 46.88], [-12.08, 4.06, 46.89], [-0.85, 5.34, 46.1], [-6.91, 5.45, 46.1], [-4.92, 2.15, 45.79], [-11.0, 3.37, 45.8], [-9.71, 6.01, 45.47], [-3.64, 4.78, 45.49], [-1.73, 2.74, 45.23], [-7.82, 2.79, 45.24], [-12.07, 6.73, 44.39], [-6.0, 4.1, 44.39], [-8.67, 6.71, 44.39], [-2.59, 4.08, 44.4], [-7.81, 5.37, 43.55], [-1.75, 5.41, 43.54], [-3.61, 3.4, 43.27], [-9.69, 2.2, 43.28], [-11.15, 4.77, 42.96], [-5.07, 5.98, 42.94], [-6.96, 2.8, 42.68], [-0.87, 2.76, 42.68], [-2.7, 6.69, 41.82], [-8.77, 4.08, 41.84], [-6.1, 6.72, 41.83], [-0.03, 4.09, 41.83], [-0.89, 5.43, 40.99], [-6.94, 5.38, 40.99], [-5.09, 2.14, 40.69], [-11.14, 3.35, 40.71], [-9.68, 6.03, 40.41], [-3.62, 4.83, 40.39], [-1.73, 2.74, 40.11], [-7.82, 2.79, 40.12], [-12.07, 6.73, 39.27], [-6.0, 4.1, 39.27], [-8.67, 6.71, 39.27], [-2.59, 4.08, 39.28], [-7.83, 5.37, 38.41], [-1.74, 5.42, 38.42], [-3.66, 3.4, 38.2], [-9.73, 2.14, 38.18], [-10.98, 4.76, 37.89], [-4.99, 6.06, 37.95], [-7.0, 2.66, 37.6], [-0.84, 2.82, 37.57], [-2.82, 6.66, 36.77], [-8.89, 4.12, 36.73], [-6.06, 6.66, 36.79], [-12.09, 4.11, 36.8], [-0.74, 5.56, 36.03], [-6.77, 5.18, 36.02], [-5.14, 2.22, 35.63], [-11.12, 3.42, 35.63], [-9.48, 5.94, 35.46], [-3.47, 4.88, 35.46], [-1.77, 2.6, 34.85], [-7.88, 2.9, 34.79], [-0.06, 6.69, 34.36], [-6.1, 4.06, 34.34], [-8.64, 6.66, 34.14], [-2.57, 4.1, 34.23], [-7.53, 5.57, 33.39], [-1.47, 5.16, 33.42], [-3.69, 3.65, 33.11], [-9.5, 2.3, 32.59], [-9.73, 1.04, 50.68], [-3.68, 9.76, 50.68], [-1.37, 8.28, 50.36], [-7.41, 7.75, 50.35], [-0.07, 1.57, 49.44], [-6.12, 9.21, 49.43], [-8.61, 1.48, 49.6], [-2.56, 9.31, 49.6], [-7.82, 10.48, 48.91], [-1.75, 0.29, 48.9], [-3.45, 8.49, 48.37], [-9.49, 7.56, 48.35], [-11.1, 10.04, 48.02], [-5.03, 0.75, 48.02], [-6.79, 8.15, 47.68], [-0.74, 7.9, 47.7], [-2.78, 1.52, 46.98], [-8.84, 9.25, 47.0], [-6.0, 1.48, 46.88], [-12.08, 9.32, 46.89], [-0.85, 0.08, 46.1], [-6.91, 0.2, 46.1], [-4.92, 7.4, 45.79], [-11.0, 8.63, 45.8], [-9.71, 0.75, 45.47], [-3.64, 10.04, 45.49], [-1.73, 7.99, 45.23], [-7.82, 8.04, 45.24], [-12.07, 1.48, 44.39], [-6.0, 9.35, 44.39], [-8.67, 1.46, 44.39], [-2.59, 9.34, 44.4], [-7.81, 0.11, 43.55], [-1.75, 0.15, 43.54], [-3.61, 8.66, 43.27], [-9.69, 7.46, 43.28], [-11.15, 10.03, 42.96], [-5.07, 0.72, 42.94], [-6.96, 8.06, 42.68], [-0.87, 8.01, 42.68], [-2.7, 1.43, 41.82], [-8.77, 9.33, 41.84], [-6.1, 1.46, 41.83], [-0.03, 9.35, 41.83], [-0.89, 0.17, 40.99], [-6.94, 0.13, 40.99], [-5.09, 7.4, 40.69], [-11.14, 8.6, 40.71], [-9.68, 0.77, 40.41], [-3.62, 10.09, 40.39], [-1.73, 7.99, 40.11], [-7.82, 8.04, 40.12], [-12.07, 1.48, 39.27], [-6.0, 9.35, 39.27], [-8.67, 1.46, 39.27], [-2.59, 9.34, 39.28], [-7.87, 0.02, 38.43], [-1.71, 0.13, 38.38], [-3.66, 8.64, 38.2], [-9.7, 7.48, 38.16], [-11.0, 10.01, 37.84], [-5.03, 0.69, 37.83], [-7.02, 7.99, 37.51], [-0.88, 8.09, 37.58], [-2.73, 1.36, 36.64], [-8.83, 9.24, 36.83], [-6.1, 1.41, 36.76], [0.0, 9.38, 36.78], [-0.71, 0.32, 35.93], [-6.94, 0.06, 35.9], [-5.07, 7.37, 35.67], [-11.21, 8.57, 35.62], [-9.92, 0.78, 34.78], [-3.45, 10.23, 35.27], [-1.82, 7.85, 34.84], [-7.84, 8.19, 34.69], [-0.02, 1.3, 34.12], [-6.27, 9.57, 34.12], [-8.73, 1.58, 33.83], [-2.58, 9.33, 34.07], [-7.53, 0.48, 33.2], [-1.34, 10.27, 33.31], [-3.68, 8.83, 33.0], [-9.8, 6.97, 33.03]], "largest_force_eV_per_A": 0.057}, "notes_on_the_results": {"known_limit": "Pbcn BiVO₄'s gap here, which adds spin–orbit shifts from r²SCAN in VASP to HSE06's edges at a set of k-points, is probably wider than HSE06's own. ", "warnings": ["Ba₄Ta₂O₉'s bare levels, and so the dipole, are those of its partly filled plane, and may be far from a real surface's. So may the line-up, where the crystals hardly bond."]}, "run_times": ["structure search with the learned potential PET-MAD and D3 (348 atoms): 1,069 s on 16 vCPUs (AMD EPYC).", "r²SCAN+rVV10 potentials and edges of a bulk crystal in our DFT code, 2 runs (24 to 30 atoms): 9 s each on 16 vCPUs (AMD EPYC).", "HSE06 band edges of a bulk crystal in our DFT code, 2 runs (24 to 30 atoms): 12 to 21 s each on 60 vCPUs (AMD EPYC).", "r²SCAN+rVV10 relaxation of a slab in our DFT code (348 atoms): 945 s on 60 vCPUs (Intel Xeon).", "r²SCAN+rVV10 single point of a slab in our DFT code, 3 runs (168 to 348 atoms): 132 to 924 s each on 16 vCPUs (Intel Xeon).", "r²SCAN+rVV10 relaxation of a slab in our DFT code, 2 runs (168 to 180 atoms): 404 to 451 s each on 16 vCPUs (Intel Xeon).", "r²SCAN+rVV10 relaxation of a slab in our DFT code, with no result as it stopped with an error, 2 runs: 690 to 811 s each on 16 vCPUs (Intel Xeon)."]}